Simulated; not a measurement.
{"formula": "Y3CuIn5", "space_group": "P-62m", "property": "plasma frequency and Fermi velocity", "method": {"name": "r²SCAN", "program": "The DFT code and BoltzTraP2 26.3.1", "known_error": "In our tests on 28 metals, its plasma frequencies missed the measured ones by 13% in the median and were mostly too high, most of all in the magnets Fe and FeSn, at 1.7 and 2.6 times the measured."}, "notes": ["BoltzTraP2 interpolated the bands from 209 irreducible k-points. The sums over the Fermi surface are at 300 K, without spin–orbit coupling. The plasma frequency is Drude's, unscreened. All electrons are taken to have one mean free path λ, which isn't calculated. Correlations that make electrons heavier are left out."], "values": {"plasma_frequency_eV": 3.18, "rms_fermi_velocity_1e5_m_per_s": 4.77, "resistivity_times_mean_free_path_1e-16_ohm_m2": 24.7, "lowest_plasma_frequency_eV": 2.5, "highest_plasma_frequency_eV": 3.47, "resistivity_times_mean_free_path_along_best_axis_1e-16_ohm_m2": 21.9, "resistivity_times_mean_free_path_along_worst_axis_1e-16_ohm_m2": 33.3}, "structure": {"cell": {"a": 7.518, "c": 4.398}, "sites": [["Y", "3f", 0.3947, 0, 0], ["Cu", "1a", 0, 0, 0], ["In", "2d", "1/3", "2/3", 0.5], ["In", "3g", 0.7615, 0, 0.5]], "relaxed_in": "r²SCAN", "starting_structure": "a guess, made by putting other elements into another crystal's structure, and relaxing or resizing it with learned potentials"}, "ground_state": {"method": "r²SCAN", "program": "dft", "energy_above_hull_meV_per_atom": 5, "magnetic_order": "none"}, "notes_on_the_results": {"notes": ["The plasma frequency is 3.47 eV in the ab plane and 2.50 along c, with a root mean square of 3.18. On their own k-mesh, these sums have 0.41 states per eV and atom at the Fermi level.", "The resistivity times λ is 21.9 × 10⁻¹⁶ Ω m² in the ab plane and 33.3 along c, with a harmonic mean of 24.7."]}, "run_times": {"this_property": ["r²SCAN single point with band energies, 2 runs (9 atoms, 243 k-points): 18 s (bands at 42 k-points) and 25 s (bands at 96 k-points) on 4 vCPUs (AMD EPYC).", "r²SCAN single point with band energies, 3 runs (9 atoms, 243 k-points): from 16 s (bands at 209 k-points) to 27 s (bands at 320 k-points) on 16 vCPUs (AMD EPYC), summing to 70 s.", "BoltzTraP2, band interpolation and Boltzmann transport, 3 runs (9 atoms, 6 bands): from 4 s (42 irreducible k-points) to 6 s (209 irreducible k-points) on 4 vCPUs (AMD EPYC), summing to 14 s.", "Together these used 22 vCPU-minutes."]}}